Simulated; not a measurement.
{"material": "R-3m Sb(0001) on R-3c AlF₃(0001)", "family": "metals on semiconductors and insulators", "design": {"substrate": "AlF3", "film": "Sb", "fit": 1}, "method": "One abrupt interface between two stoichiometric slabs in vacuum, at 0 K, with the film strained to the substrate. Indices are on the axes of each space group's standard setting. Each crystal was relaxed beforehand in r²SCAN+rVV10 in VASP. The learned potential PET-MAD ranked its faces and endings, and with D3 chose the arrangement, and but for magnetic metals and some other magnets set the film's thinning and inner displacements and each slab's far face, which DFT holds as they are. r²SCAN+rVV10 in our DFT code (PAW, 480 eV, dipole correction) relaxed up to 6 Å on each side of the interface, and the same atoms of each slab alone, for up to three pairs of endings. The values are those of the pair with the highest work of separation less the cost of its two cuts, which is the potential's less what the bare slabs gain in DFT. Band edges are those of the unstrained bulk crystals in HSE06, plus any spin–orbit shift from r²SCAN in VASP, lined up by the atoms' potentials in each slab's middle, and followed to the interface along any field there.", "check_against_measurements": {"summary": "The barriers were compared with published measurements on 249 pairs, whatever face was measured and with a pair's two barriers related by its measured gap, and were 0.45 eV off for electrons and 0.53 for holes (root mean square), with the largest misses on wide gaps. Their differences between two substrates under one metal beat predicting none, though for electrons only narrowly without the gaps of over 5 eV, but those between two metals on one substrate didn't: they were 0.44 eV off against 0.38, though 70% of those measured at 0.2 eV or more had the right sign. The works were compared with those of 62 pairs, mostly from liquid drops on ceramics or glass and then raised by 28% (the median by which the solid metals' calculated surface energies exceed their liquids' measured surface tensions), and were 0.76 J/m² too high on average, most of all on nitrides, SiC and diamond, and their differences were worse than predicting none (1.04 against 0.54 J/m²). The dipole is unchecked. Where two metals' barriers were calculated to differ by 0.65 eV or more, the measured difference was typically a third of that, so a ranking of metals is the calculation's, and may not hold in real contacts. The 25 electron barriers that were calculated at 0.6 eV or less, with 1.5 eV or more for holes, were 0.5 eV too low on average. About a fifth of the library was added after this comparison: most of its magnets, ordered alloys and semimetals, every crystal of over 24 atoms, and those with Pr, Nd or a noble gas. Eleven electron barriers with those metals, seven of them Cr's, were then 0.77 eV off, or 0.43 without Cr on BN, which was 2.2 eV too low. Three more were stopped unfinished.", "properties": {"electron barrier": {"bar": "missed, with an error in a change of substrate of 0.63 eV, against a bar of 0.40 and 1.31 for predicting no change", "least_change_taken_as_resolved": "0.65 eV"}, "hole barrier": {"bar": "missed, with an error in a change of substrate of 0.80 eV, against a bar of 0.40 and 1.71 for predicting no change", "least_change_taken_as_resolved": "0.8 eV"}}, "failed": {"a barrier's change between two metals on one substrate": "an error of 0.44 eV, against a bar of 0.40 and 0.38 for predicting no change", "work of separation": "an error in a change of 1.04 J/m², against a bar of 0.45 and 0.54 for predicting no change"}}, "known_limit": "Against measurements of liquid metals on crystals with a gap, this method's works of separation did worse than predicting no change. They are those of ideal, clean faces, and can be many times the measured ones, above all on diamond, SiC and nitrides. Our DFT code often warns that a k-mesh, which is shifted off Γ, lacks the crystal's symmetry. For 107 bulk crystals with that warning, the HSE06 gaps were within 0.1 eV of VASP's. Its effect on the slabs is untested.", "warnings": ["Nothing tests how far the two crystals would react in time, or whether this interface could be grown. Other faces, endings or oxygen contents can give very different values."], "caution": "Some of these results are doubtful; see the notes after them.", "substrate": {"formula": "AlF3", "space_group": "R-3c", "lattice_lengths_A": [4.795, 4.795, 12.48], "face": "(0001)", "cells_in_the_ending": 2, "outer_planes_before_relaxing": "F₃, Al₂ at 1.0 Å, F₆ at 2.1 Å", "on_the_relaxed_bare_face": "each element's outermost atom lies at a depth of 0.0 Å for F and 1.4 Å for Al", "hse06_gap_eV": 10.75, "r2scan_rvv10_gap_without_spin_orbit_coupling_eV": 9.22, "spin_orbit_coupling_included": false, "bare_ionisation_energy_eV": 14.45, "bare_electron_affinity_eV": 3.7}, "film": {"formula": "Sb", "space_group": "R-3m", "lattice_lengths_A": [4.33, 4.33, 11.337], "face": "(0001)", "cells_in_the_ending": 1, "outer_planes_before_relaxing": "Sb, Sb at 1.5 Å", "note": "The lattice lengths are the unstrained crystal's, and the bare levels the strained film's.", "bare_work_function_eV": 4.02}, "fit": "8 cells of Sb(0001) on 6 of AlF₃(0001), with [1-210] along [1-100], in 119.5 Å² and 280 atoms; the film is strained by −4.1% and −4.1% in the plane and +5.7% along its normal", "values": {"electron_barrier_eV": 0.71, "hole_barrier_eV": 10.04, "work_of_separation_J_per_m2": 0.17, "shortest_distance_across_A": 3.14, "interface_dipole_eV": -0.39}, "standard_errors": {"electron_barrier_eV": 0.08, "hole_barrier_eV": 0.08, "interface_dipole_eV": 0.08}, "definitions": {"electron_barrier_eV": "The substrate's conduction edge less the Fermi level.", "hole_barrier_eV": "The Fermi level less the substrate's valence edge.", "work_of_separation_J_per_m2": "The energy to part the interface into two relaxed slabs, with the film still strained.", "shortest_distance_across_A": "The shortest distance between an atom of the substrate and one of the film.", "interface_dipole_eV": "How far joining raises the film's levels against the substrate's, from where a common vacuum level puts them.", "standard_errors": "Rough allowances for tied endings, a field in a slab, charge in r²SCAN's bands or a semimetal's gap on the k-mesh. They aren't statistical, and leave out the method's own error."}, "search": ["the learned potential PET-MAD, with D3's dispersion, relaxed 32 placings of 2 pairs of endings, and has a work of separation of 0.41 J/m² for this one", "AlF₃(0001) is made neutral by a partly filled outer plane, and ends, before relaxing and in 2 cells of its face, in F₃, Al₂ at 1.0 Å, F₆ at 2.1 Å", "Sb ends, before relaxing and in one cell of its face, in Sb, Sb at 1.5 Å"], "other_endings": ["in the same DFT with AlF₃ ending in F, Al at 1.0 Å, F₅ at 2.1 Å, which ranks 0.02 J/m² behind: electron barrier 1.32 eV, hole barrier 9.42 eV, dipole −0.10 eV and work of separation 0.10 J/m², with a bare ionisation energy of 13.54 eV for AlF₃ and Sb–F nearest across (its joined cell's furthest atom, of F, moved 2.16 Å; less sure, for a rearranged joined cell and a rearranged bare slab)"], "bonding": "shortest distance across 3.14 Å (Sb–F, the film's atom first); contacts within 1.17 times their covalent radii and 0.7 Å of both atoms' shortest: none", "structure": {"cell_A": [[-7.193, -4.153, 0.0], [7.193, -12.458, 0.0], [0.0, 0.0, 50.4]], "symbols": "F F F Al Al F F F F F F Al Al F F F F F F Al Al F F F F F F Al Al F F F F F F Al Al F F F F F F Al Al F F F F F F Al Al F F F F F F Al Al F F F F F F Al Al F F F F F F Al Al F F F F F F Al Al F F F F F F Al Al F F F F F F Al Al F F F F F F Al Al F F F F F F Al Al F F F F F F Al Al F F F F F F Al Al F F F F F F Al Al F F F F F F Al Al F F F F F F Al Al F F F F F F Al Al F F F F F F Al Al F F F F F F Al Al F F F F F F Al Al F F F F F F Al Al F F F F F F Al Al F F F F F F Al Al F F F Sb Sb Sb Sb Sb Sb Sb Sb Sb Sb Sb Sb Sb Sb Sb Sb Sb Sb Sb Sb Sb Sb Sb Sb Sb Sb Sb Sb Sb Sb Sb Sb Sb Sb Sb Sb Sb Sb Sb Sb Sb Sb Sb Sb Sb Sb Sb Sb Sb Sb Sb Sb Sb Sb Sb Sb Sb Sb Sb Sb Sb Sb Sb Sb", "substrate_atoms": 216, "positions_from_the_learned_potential_A": [[-2.36, -6.9, 7.37], [1.33, -8.23, 7.97], [2.72, -6.01, 7.58], [-2.38, -6.89, 8.98], [2.22, -7.05, 8.76], [0.88, -6.62, 9.87], [2.95, -8.28, 9.9], [0.94, -9.94, 9.93], [-1.5, -10.81, 9.78], [-1.94, -8.37, 9.77], [3.28, -5.86, 9.96], [0.04, -5.49, 10.94], [-2.48, -9.72, 10.91], [1.45, -8.56, 11.97], [-0.5, -6.91, 11.95], [1.46, -5.27, 11.99], [-3.34, -8.54, 11.96], [-2.88, -11.08, 11.99], [-0.98, -9.41, 11.92], [-0.01, -8.3, 13.0], [-4.79, -8.31, 13.02], [3.35, -8.03, 14.05], [2.88, -5.54, 14.05], [0.96, -7.19, 14.05], [-1.44, -8.03, 14.05], [0.48, -9.69, 14.05], [-1.44, -11.35, 14.05], [2.4, -6.92, 15.09], [-2.4, -6.92, 15.09], [1.44, -5.81, 16.13], [1.91, -8.31, 16.13], [3.84, -6.65, 16.13], [-0.96, -9.96, 16.13], [-2.88, -8.31, 16.13], [-0.96, -6.65, 16.13], [-0.0, -5.54, 17.17], [-2.4, -9.69, 17.17], [-3.84, -9.42, 18.21], [-1.91, -11.07, 18.21], [3.35, -8.58, 18.21], [0.96, -9.42, 18.21], [0.48, -6.92, 18.21], [-1.44, -8.58, 18.21], [2.4, -4.15, 19.25], [-0.0, -8.31, 19.25], [3.84, -7.19, 20.29], [1.91, -5.54, 20.29], [-3.35, -8.03, 20.29], [-0.96, -7.19, 20.29], [-0.48, -9.69, 20.29], [1.44, -8.03, 20.29], [2.4, -6.92, 21.32], [-2.4, -6.91, 21.29], [-1.45, -10.85, 22.4], [-1.89, -8.28, 22.35], [-3.82, -9.95, 22.43], [0.94, -6.65, 22.38], [2.88, -8.3, 22.43], [0.93, -9.95, 22.36], [-2.31, -9.64, 23.38], [-0.04, -5.54, 23.38], [-3.27, -8.5, 24.53], [-2.9, -10.96, 24.56], [-0.9, -9.37, 24.39], [1.48, -8.66, 24.53], [-0.56, -6.9, 24.44], [1.47, -5.33, 24.44], [-2.37, -12.44, 25.25], [0.08, -8.15, 25.54], [-0.69, -8.97, 26.78], [-2.26, -12.42, 26.88], [1.09, -7.12, 26.43], [-4.76, -2.75, 7.37], [-1.06, -4.08, 7.97], [0.32, -1.86, 7.58], [2.42, -15.2, 8.98], [-0.17, -2.9, 8.76], [-1.51, -2.47, 9.87], [0.56, -4.13, 9.9], [-1.46, -5.79, 9.93], [-3.9, -6.66, 9.78], [-4.33, -4.22, 9.77], [0.88, -1.7, 9.96], [4.84, -13.8, 10.94], [-4.87, -5.57, 10.91], [-0.95, -4.41, 11.97], [-2.9, -2.76, 11.95], [-0.93, -1.12, 11.99], [-5.74, -4.39, 11.96], [-5.27, -6.93, 11.99], [-3.38, -5.26, 11.92], [-2.41, -4.15, 13.0], [-7.18, -4.15, 13.02], [0.96, -3.88, 14.05], [0.48, -1.38, 14.05], [-1.44, -3.04, 14.05], [-3.84, -3.88, 14.05], [-1.91, -5.54, 14.05], [-3.84, -7.19, 14.05], [0.0, -2.77, 15.09], [-4.8, -2.77, 15.09], [-0.96, -1.66, 16.13], [-0.48, -4.15, 16.13], [1.44, -2.5, 16.13], [-3.35, -5.81, 16.13], [-5.28, -4.15, 16.13], [-3.35, -2.5, 16.13], [-2.4, -1.38, 17.17], [-4.8, -5.54, 17.17], [-6.24, -5.26, 18.21], [-4.31, -6.92, 18.21], [0.96, -4.43, 18.21], [-1.44, -5.26, 18.21], [-1.91, -2.77, 18.21], [-3.84, -4.43, 18.21], [0.0, -0.0, 19.25], [-2.4, -4.15, 19.25], [1.44, -3.04, 20.29], [-0.48, -1.38, 20.29], [-5.75, -3.88, 20.29], [-3.35, -3.04, 20.29], [-2.88, -5.54, 20.29], [-0.96, -3.88, 20.29], [0.0, -2.77, 21.29], [2.39, -15.23, 21.28], [-3.85, -6.7, 22.4], [-4.26, -4.15, 22.33], [-6.25, -5.77, 22.38], [-1.44, -2.51, 22.35], [0.5, -4.14, 22.39], [-1.5, -5.76, 22.38], [-4.76, -5.5, 23.33], [-2.47, -1.49, 23.38], [-5.69, -4.34, 24.42], [-5.4, -6.83, 24.45], [-3.43, -5.31, 24.5], [-0.83, -4.37, 24.52], [-2.89, -2.95, 24.32], [-0.97, -1.24, 24.47], [2.37, -4.11, 25.21], [-2.32, -4.29, 25.52], [-1.98, -5.64, 26.49], [2.22, -3.89, 26.81], [-2.51, -3.12, 26.73], [0.03, -11.06, 7.37], [3.73, -12.38, 7.97], [5.12, -10.16, 7.58], [0.02, -11.04, 8.98], [4.62, -11.2, 8.76], [3.28, -10.77, 9.87], [5.35, -12.43, 9.9], [3.34, -14.09, 9.93], [0.89, -14.96, 9.78], [0.46, -12.52, 9.77], [5.68, -10.01, 9.96], [2.44, -9.65, 10.94], [-0.08, -13.87, 10.91], [3.85, -12.71, 11.97], [1.9, -11.06, 11.95], [3.86, -9.42, 11.99], [-0.94, -12.69, 11.96], [-0.48, -15.23, 11.99], [1.42, -13.57, 11.92], [2.39, -12.45, 13.0], [-2.39, -12.46, 13.02], [5.75, -12.19, 14.05], [5.28, -9.69, 14.05], [3.35, -11.35, 14.05], [0.96, -12.19, 14.05], [2.88, -13.84, 14.05], [0.96, -15.5, 14.05], [4.8, -11.07, 15.09], [-0.0, -11.07, 15.09], [3.84, -9.96, 16.13], [4.31, -12.46, 16.13], [6.24, -10.8, 16.13], [1.44, -14.11, 16.13], [-0.48, -12.46, 16.13], [1.44, -10.8, 16.13], [2.4, -9.69, 17.17], [-0.0, -13.84, 17.17], [-1.44, -13.57, 18.21], [0.48, -15.23, 18.21], [5.75, -12.73, 18.21], [3.35, -13.57, 18.21], [2.88, -11.07, 18.21], [0.96, -12.73, 18.21], [4.8, -8.31, 19.25], [2.4, -12.46, 19.25], [6.24, -11.35, 20.29], [4.31, -9.69, 20.29], [-0.96, -12.19, 20.29], [1.44, -11.35, 20.29], [1.91, -13.84, 20.29], [3.84, -12.19, 20.29], [4.8, -11.09, 21.32], [-0.0, -11.07, 21.29], [0.93, -15.04, 22.39], [0.52, -12.46, 22.34], [-1.43, -14.13, 22.44], [3.35, -10.82, 22.4], [5.25, -12.47, 22.46], [3.3, -14.1, 22.35], [0.08, -13.82, 23.37], [2.35, -9.73, 23.39], [-0.85, -12.67, 24.48], [-0.55, -15.14, 24.59], [1.51, -13.61, 24.38], [3.86, -12.93, 24.57], [1.84, -11.11, 24.45], [3.84, -9.46, 24.49], [-0.02, -0.04, 25.2], [2.44, -12.39, 25.54], [1.41, -12.99, 26.73], [0.15, -0.28, 26.81], [3.44, -11.4, 26.47], [4.49, -11.24, 43.03], [3.3, -13.31, 41.43], [5.7, -13.31, 38.97], [-2.7, -2.93, 37.39], [3.29, -13.32, 35.0], [5.69, -13.32, 33.42], [4.48, -11.24, 31.01], [3.3, -13.31, 29.39], [-6.29, -5.01, 43.03], [-0.3, -2.93, 41.43], [-5.09, -7.08, 38.97], [0.9, -5.01, 37.39], [-0.3, -2.93, 35.0], [-5.1, -7.08, 33.41], [-6.3, -5.01, 30.95], [-0.3, -2.94, 29.36], [0.9, -13.31, 43.03], [-0.3, -15.39, 41.43], [2.1, -15.39, 38.97], [-6.3, -5.01, 37.39], [-0.3, -15.39, 35.0], [2.09, -15.39, 33.42], [0.92, -13.28, 30.99], [-0.32, -15.33, 29.45], [-2.7, -2.93, 43.03], [-3.9, -5.01, 41.43], [-1.5, -5.01, 38.97], [-2.7, -7.09, 37.39], [-3.9, -5.01, 35.0], [-1.5, -5.01, 33.41], [-2.7, -2.94, 30.95], [-3.9, -5.02, 29.37], [0.9, -5.01, 43.03], [-0.3, -7.08, 41.43], [2.1, -7.08, 38.97], [0.9, -9.16, 37.39], [-0.3, -7.09, 35.0], [2.09, -7.09, 33.41], [0.9, -5.01, 30.96], [-0.3, -7.07, 29.35], [-2.7, -11.24, 43.03], [3.3, -9.16, 41.43], [-1.5, -13.31, 38.97], [4.49, -11.24, 37.39], [3.29, -9.16, 35.0], [-1.5, -13.32, 33.42], [-2.67, -11.27, 31.0], [3.27, -9.18, 29.43], [-2.7, -7.09, 43.03], [-3.9, -9.16, 41.43], [-1.5, -9.16, 38.97], [-2.7, -11.24, 37.39], [-3.9, -9.16, 35.0], [-1.5, -9.16, 33.42], [-2.69, -7.08, 30.96], [-3.87, -9.2, 29.43], [0.9, -9.16, 43.03], [-0.3, -11.24, 41.43], [2.1, -11.24, 38.97], [0.9, -13.32, 37.39], [-0.3, -11.24, 35.0], [2.09, -11.23, 33.42], [0.86, -9.15, 30.97], [-0.3, -11.24, 29.38]], "relaxed_positions_A": [[-2.36, -6.9, 7.37], [1.33, -8.23, 7.97], [2.72, -6.01, 7.58], [-2.38, -6.89, 8.98], [2.22, -7.05, 8.76], [0.88, -6.62, 9.87], [2.95, -8.28, 9.9], [0.94, -9.94, 9.93], [-1.5, -10.81, 9.78], [-1.94, -8.37, 9.77], [3.28, -5.86, 9.96], [0.04, -5.49, 10.94], [-2.48, -9.72, 10.91], [1.45, -8.56, 11.97], [-0.5, -6.91, 11.95], [1.46, -5.27, 11.99], [-3.34, -8.54, 11.96], [-2.88, -11.08, 11.99], [-0.98, -9.41, 11.92], [-0.01, -8.3, 13.0], [-4.79, -8.31, 13.02], [3.35, -8.03, 14.05], [2.88, -5.54, 14.05], [0.96, -7.19, 14.05], [-1.44, -8.03, 14.05], [0.48, -9.69, 14.05], [-1.44, -11.35, 14.05], [2.4, -6.92, 15.09], [-2.4, -6.92, 15.09], [1.44, -5.81, 16.13], [1.91, -8.31, 16.13], [3.84, -6.65, 16.13], [-0.96, -9.96, 16.13], [-2.88, -8.31, 16.13], [-0.96, -6.65, 16.13], [0.0, -5.54, 17.17], [-2.4, -9.69, 17.17], [-3.84, -9.42, 18.21], [-1.91, -11.07, 18.21], [3.35, -8.58, 18.21], [0.96, -9.42, 18.21], [0.48, -6.92, 18.21], [-1.44, -8.58, 18.21], [2.4, -4.15, 19.25], [0.0, -8.31, 19.25], [3.84, -7.19, 20.29], [1.91, -5.54, 20.29], [-3.35, -8.03, 20.29], [-0.96, -7.19, 20.29], [-0.48, -9.69, 20.29], [1.44, -8.03, 20.29], [2.41, -6.92, 21.35], [-2.4, -6.91, 21.32], [-1.45, -10.83, 22.39], [-1.93, -8.29, 22.37], [-3.81, -9.96, 22.44], [0.94, -6.64, 22.35], [2.88, -8.3, 22.41], [0.95, -9.95, 22.35], [-2.31, -9.65, 23.45], [-0.03, -5.53, 23.39], [-3.3, -8.56, 24.59], [-2.86, -11.01, 24.57], [-0.89, -9.36, 24.39], [1.46, -8.65, 24.52], [-0.54, -6.9, 24.4], [1.48, -5.29, 24.4], [-2.36, -12.47, 25.35], [0.13, -8.05, 25.59], [-0.68, -8.88, 26.77], [-2.26, -12.44, 26.95], [1.2, -6.99, 26.33], [-4.76, -2.75, 7.37], [-1.06, -4.08, 7.97], [0.32, -1.86, 7.58], [2.42, -15.2, 8.98], [-0.17, -2.9, 8.76], [-1.51, -2.47, 9.87], [0.56, -4.13, 9.9], [-1.46, -5.79, 9.93], [-3.9, -6.66, 9.78], [-4.33, -4.22, 9.77], [0.88, -1.7, 9.96], [4.84, -13.8, 10.94], [-4.87, -5.57, 10.91], [-0.95, -4.41, 11.97], [-2.9, -2.76, 11.95], [-0.93, -1.12, 11.99], [-5.74, -4.39, 11.96], [-5.27, -6.93, 11.99], [-3.38, -5.26, 11.92], [-2.41, -4.15, 13.0], [-7.18, -4.15, 13.02], [0.96, -3.88, 14.05], [0.48, -1.38, 14.05], [-1.44, -3.04, 14.05], [-3.84, -3.88, 14.05], [-1.91, -5.54, 14.05], [-3.84, -7.19, 14.05], [0.0, -2.77, 15.09], [-4.8, -2.77, 15.09], [-0.96, -1.66, 16.13], [-0.48, -4.15, 16.13], [1.44, -2.5, 16.13], [-3.35, -5.81, 16.13], [-5.28, -4.15, 16.13], [-3.35, -2.5, 16.13], [-2.4, -1.38, 17.17], [-4.8, -5.54, 17.17], [-6.24, -5.26, 18.21], [-4.31, -6.92, 18.21], [0.96, -4.43, 18.21], [-1.44, -5.26, 18.21], [-1.91, -2.77, 18.21], [-3.84, -4.43, 18.21], [0.0, 0.0, 19.25], [-2.4, -4.15, 19.25], [1.44, -3.04, 20.29], [-0.48, -1.38, 20.29], [-5.75, -3.88, 20.29], [-3.35, -3.04, 20.29], [-2.88, -5.54, 20.29], [-0.96, -3.88, 20.29], [0.0, -2.76, 21.33], [2.39, -15.23, 21.32], [-3.85, -6.67, 22.38], [-4.29, -4.17, 22.34], [-6.23, -5.79, 22.37], [-1.44, -2.48, 22.34], [0.5, -4.15, 22.36], [-1.48, -5.76, 22.36], [-4.77, -5.51, 23.38], [-2.47, -1.5, 23.43], [-5.73, -4.38, 24.42], [-5.35, -6.88, 24.44], [-3.42, -5.31, 24.51], [-0.85, -4.35, 24.46], [-2.89, -2.96, 24.3], [-0.99, -1.22, 24.49], [2.35, -4.14, 25.32], [-2.29, -4.31, 25.55], [-1.87, -5.7, 26.39], [2.07, -3.84, 26.88], [-2.42, -3.1, 26.68], [0.03, -11.06, 7.37], [3.73, -12.38, 7.97], [5.12, -10.16, 7.58], [0.02, -11.04, 8.98], [4.62, -11.2, 8.76], [3.28, -10.77, 9.87], [5.35, -12.43, 9.9], [3.34, -14.09, 9.93], [0.89, -14.96, 9.78], [0.46, -12.52, 9.77], [5.68, -10.01, 9.96], [2.44, -9.65, 10.94], [-0.08, -13.87, 10.91], [3.85, -12.71, 11.97], [1.9, -11.06, 11.95], [3.86, -9.42, 11.99], [-0.94, -12.69, 11.96], [-0.48, -15.23, 11.99], [1.42, -13.57, 11.92], [2.39, -12.45, 13.0], [-2.39, -12.46, 13.02], [5.75, -12.19, 14.05], [5.28, -9.69, 14.05], [3.35, -11.35, 14.05], [0.96, -12.19, 14.05], [2.88, -13.84, 14.05], [0.96, -15.5, 14.05], [4.8, -11.07, 15.09], [0.0, -11.07, 15.09], [3.84, -9.96, 16.13], [4.31, -12.46, 16.13], [6.24, -10.8, 16.13], [1.44, -14.11, 16.13], [-0.48, -12.46, 16.13], [1.44, -10.8, 16.13], [2.4, -9.69, 17.17], [0.0, -13.84, 17.17], [-1.44, -13.57, 18.21], [0.48, -15.23, 18.21], [5.75, -12.73, 18.21], [3.35, -13.57, 18.21], [2.88, -11.07, 18.21], [0.96, -12.73, 18.21], [4.8, -8.31, 19.25], [2.4, -12.46, 19.25], [6.24, -11.35, 20.29], [4.31, -9.69, 20.29], [-0.96, -12.19, 20.29], [1.44, -11.35, 20.29], [1.91, -13.84, 20.29], [3.84, -12.19, 20.29], [4.8, -11.09, 21.36], [-0.0, -11.08, 21.33], [0.94, -15.02, 22.39], [0.49, -12.47, 22.35], [-1.42, -14.15, 22.45], [3.36, -10.78, 22.39], [5.24, -12.48, 22.45], [3.31, -14.1, 22.34], [0.09, -13.84, 23.43], [2.35, -9.71, 23.43], [-0.88, -12.73, 24.5], [-0.5, -15.19, 24.61], [1.52, -13.63, 24.39], [3.84, -12.92, 24.57], [1.86, -11.12, 24.4], [3.84, -9.42, 24.48], [-0.01, -0.08, 25.32], [2.46, -12.32, 25.58], [1.27, -12.74, 26.66], [0.24, -0.46, 26.86], [3.54, -11.31, 26.38], [4.46, -11.2, 43.19], [3.26, -13.28, 41.59], [5.66, -13.28, 39.13], [-2.73, -2.9, 37.55], [3.26, -13.28, 35.16], [5.66, -13.29, 33.57], [4.46, -11.27, 31.03], [3.31, -13.34, 29.4], [-6.33, -4.97, 43.19], [-0.33, -2.9, 41.59], [-5.13, -7.05, 39.13], [0.86, -4.97, 37.55], [-0.34, -2.9, 35.16], [-5.13, -7.05, 33.58], [-6.33, -5.0, 30.94], [-0.29, -2.96, 29.38], [0.87, -13.28, 43.19], [-0.33, -15.35, 41.59], [2.07, -15.35, 39.13], [-6.33, -4.97, 37.55], [-0.34, -15.36, 35.16], [2.06, -15.36, 33.58], [0.93, -13.3, 31.02], [-0.35, -15.32, 29.44], [-2.73, -2.9, 43.19], [-3.93, -4.97, 41.59], [-1.53, -4.97, 39.13], [-2.73, -7.05, 37.55], [-3.93, -4.97, 35.16], [-1.53, -4.98, 33.58], [-2.7, -2.99, 30.94], [-3.94, -5.04, 29.35], [0.87, -4.97, 43.19], [-0.33, -7.05, 41.59], [2.07, -7.05, 39.13], [0.86, -9.13, 37.55], [-0.34, -7.05, 35.16], [2.06, -7.05, 33.58], [0.92, -4.98, 31.04], [-0.29, -7.07, 29.49], [-2.73, -11.2, 43.19], [3.26, -9.12, 41.59], [-1.53, -13.28, 39.13], [4.46, -11.2, 37.55], [3.26, -9.13, 35.16], [-1.53, -13.29, 33.57], [-2.69, -11.29, 31.09], [3.22, -9.18, 29.51], [-2.73, -7.05, 43.19], [-3.93, -9.12, 41.59], [-1.53, -9.12, 39.13], [-2.73, -11.2, 37.55], [-3.93, -9.13, 35.16], [-1.54, -9.13, 33.58], [-2.74, -7.08, 30.99], [-3.86, -9.24, 29.47], [0.87, -9.13, 43.19], [-0.33, -11.2, 41.59], [2.07, -11.2, 39.13], [0.86, -13.28, 37.55], [-0.34, -11.2, 35.16], [2.06, -11.2, 33.58], [0.85, -9.15, 31.12], [-0.3, -11.22, 29.49]], "largest_force_eV_per_A": 0.119}, "notes_on_the_results": {"warnings": ["AlF₃'s bare levels, and so the dipole, are those of its partly filled plane, and may be far from a real surface's. So may the line-up, where the crystals hardly bond.", "Sb has few states at its Fermi level, which its faces, strain or doping can therefore move, and it's calculated without spin–orbit coupling. On this k-mesh its slab shows a gap of 0.16 eV, within which that level is unsure, and the standard errors allow half of it.", "The joined cell has rearranged, moving an atom of F in AlF₃ by 2.0 Å, and another search could end elsewhere.", "Alone, the slab of AlF₃ has rearranged, moving an atom of F by 1.6 Å, much as in the joined cell. Its bare levels are that slab's, and the work is measured against it."]}, "run_times": ["structure search with the learned potential PET-MAD and D3 (280 atoms): 1,919 s on 16 vCPUs (AMD EPYC).", "r²SCAN+rVV10 potentials and edges of a bulk crystal in our DFT code (8 atoms): 9 s on 16 vCPUs (AMD EPYC).", "HSE06 band edges of a bulk crystal in our DFT code (8 atoms): 10 s on 16 vCPUs (Intel Xeon).", "r²SCAN+rVV10 relaxation of a slab in our DFT code, 5 runs (64 to 280 atoms): 67 to 2,066 s each on 16 vCPUs (AMD EPYC, Intel Xeon).", "r²SCAN+rVV10 single point of a slab in our DFT code, 2 runs (280 atoms): 553 to 727 s each on 60 vCPUs (Intel Xeon).", "r²SCAN+rVV10 single point of a slab in our DFT code, 3 runs (64 to 216 atoms): 96 to 347 s each on 16 vCPUs (AMD EPYC)."]}